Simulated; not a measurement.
{"subject": "Diffusion of B along the Σ5 (310)[001] symmetric tilt boundary of Ir (fcc)", "series": ["Solutes and the host's own atoms diffusing along the Σ5 (310)[001] symmetric tilt boundary of Ir (fcc), in which the moving element changes", "Diffusion of B along grain boundaries of Ir (fcc), in which the boundary changes", "Diffusion of B along the Σ5 (310)[001] symmetric tilt boundary of metals, in which the host changes"], "method": "Plane-wave PAW r²SCAN, at a cutoff of 570 eV, with no spin–orbit coupling, zero-point energy, tunnelling or entropy. The periodic cell has 176 sites and one defect, 9.8 Å from its images. Its size is fixed, as are the atoms at its second boundary, 13.8 Å away. The perfect crystal's cell has 108 sites, and meshes that are about as dense. A learned potential proposed the defect's forms and the hops between them, some of several atoms at once, within about 4.5 Å of the boundary. An optimiser of ours then relaxed on r²SCAN's forces the forms that might be lowest, and the forms and saddles of the lowest routes, aiming at 0.03 eV/Å, on 4 k-points and with a Gaussian smearing of 0.25 eV. Those runs had no spin. Hops in which atoms pass from site to site in a ring round the cell were left out. Each relaxed hop was traced from end to end, in steps that move no atom by more than about 1 Å, so a short one may have no points but its ends and its top. No frequencies were calculated. Each energy is a single point on 23 k-points, with a search for lower electronic states, extrapolated from a smearing of 0.15 eV. There the program solves a few k-points and interpolates to the rest, and the search's trials take a coarser mesh. The other methods are such single points on r²SCAN's deciding structures, on 23 k-points, scaled to their own volume of Ir: PBEsol (330 eV, lengths × 0.9959) and RPBE (330 eV, lengths × 1.011). Lengths, charges and moments are r²SCAN's. A route is a chain of hops that carries B on without end, at least partly along the named direction, and its migration barrier is its highest point over that defect's lowest form. Each activation energy counts from the lowest state in its own cell, so where the boundary binds the mover it can have a higher one than the crystal and still carry more. An activation energy adds the cost of forming that defect from the lowest state of B in the same cell, with the host's atoms taken from or given to the perfect crystal. B was made to travel only as an interstitial.", "known_errors": "In random cases without a gap, a second search, twice as hard and on another potential, changed the easiest direction's value by 0.03 eV on average (2% of the mean value), and by over 0.1 eV in 4 of 32, and the other direction's by 0.02 eV on average (1% of the mean value), and by over 0.1 eV in 3 of 32. In tests, mostly of metals' grain boundaries, a new search in a cell of about twice the area changed the easiest direction's value by 0.15 eV on average (8% of the mean value), and by over 0.1 eV in 7 of 12, and the other direction's by 0.13 eV on average (6% of the mean value), and by over 0.1 eV in 3 of 11. One ordered boundary or interface at 0 K isn't a real one, which is more disordered and has many routes.", "lab_check": "This sort missed its lab check, of activation energies in metals. Differences between guests in one metal were off by 0.41 eV, or 148% of their measured size. Differences between metals' self-diffusion were off by 0.50 eV, or 54% of their measured size. Most guests' measurements are of the triple product, which includes segregation, and were compared with the route's top over the guest in the perfect crystal. The median of three of our higher-energy boundaries stood for a polycrystal. Each was taken in its easiest direction, though a real polycrystal needs the harder ones too.", "clean_boundary": {"method": "r²SCAN", "crystal": "fcc", "sigma": 5, "disorientation_deg": 36.87, "energy_J_m2": 1.66, "excess_volume_A": 0.41, "work_of_separation_J_m2": 5.01, "roomiest_hole_radius_A": 2.13, "roomiest_hole_radius_in_the_bulk_A": 1.92, "repeat_in_coincidence_cells": 1, "found_by": "A search of 1,660 trials on interatomic potentials, ranked by the learned PET-MAD, varied the grains' slide, the boundary's number of atoms and its repeat, at the crystal's composition. r²SCAN relaxed the lowest candidates, and this is the lowest of those that ended soundly, or the simplest that ties with it."}, "in_the_perfect_crystal": [{"defect": "B on a site", "searched": {"PET-MAD": {"starts": 5, "forms": 1}, "r²SCAN": {"forms": 1}}, "forms": [{"form": "A", "B": {"neighbours_A": {"Ir": [2.04, 2.04, 2.04, 2.05, 2.47]}, "next_atom_beyond_those_A": 3.06, "Voronoi_volume_A3": 12.5, "from_the_nearest_Ir_site_A": 1.39, "Bader_charge_e": 0.48}, "over_the_lowest_form_eV": {"r²SCAN": 0.0}}], "lowest_form_over_the_lowest_state_of_B_here_eV": {"r²SCAN": 0.61, "PBEsol": 0.79, "RPBE": 0.68}}, {"defect": "B as an interstitial", "searched": {"PET-MAD": {"starts": 23, "forms": 2, "paths": 8}, "r²SCAN": {"forms": 2, "paths": 1}}, "forms": [{"form": "A", "B": {"neighbours_A": {"Ir": [2.05, 2.05, 2.05, 2.05, 2.05, 2.05]}, "next_atom_beyond_those_A": 3.36, "Voronoi_volume_A3": 8.7, "Bader_charge_e": 0.39}, "over_the_lowest_form_eV": {"r²SCAN": 0.0}}, {"form": "B", "B": {"neighbours_A": {"Ir": [1.92, 1.93, 1.93, 1.93]}, "next_atom_beyond_those_A": 3.2, "Voronoi_volume_A3": 10.5, "Bader_charge_e": 1.04}, "over_the_lowest_form_eV": {"r²SCAN": 2.33}}], "lowest_form_over_the_lowest_state_of_B_here_eV": {"r²SCAN": 0.0, "PBEsol": 0.0, "RPBE": 0.0}, "main_hops": [{"hop": 1, "between_forms": ["A", "B"], "atoms_that_move_A": [["B", 1.66]], "B_at_the_top": {"neighbours_A": {"Ir": [1.89, 1.89, 1.89, 2.1]}, "next_atom_beyond_those_A": 2.86, "Voronoi_volume_A3": 10.2, "Bader_charge_e": 1.07}, "top_over_its_two_ends_eV": {"r²SCAN": [2.4, 0.07]}, "top_over_the_lowest_form_eV": {"r²SCAN": 2.4}}], "lowest_route_in_any_direction": {"hops_in_a_repeat": 2, "repeat_A": 2.72, "highest_hop": 1, "migration_barrier_eV": {"r²SCAN": 2.4, "PBEsol": 2.5, "RPBE": 2.26}}}], "at_the_boundary": [{"defect": "B on a site", "searched": {"PET-MAD": {"starts": 23, "forms": 6}, "r²SCAN": {"forms": 2}}, "forms": [{"form": "A", "B": {"height_A": 0.86, "neighbours_A": {"Ir": [2.12, 2.14, 2.16, 2.18, 2.35]}, "next_atom_beyond_those_A": 2.61, "Voronoi_volume_A3": 12.4, "from_the_nearest_Ir_site_A": 1.77, "Bader_charge_e": 0.37}, "over_the_lowest_form_eV": {"r²SCAN": 0.0}}], "lowest_form_over_the_lowest_state_of_B_here_eV": {"r²SCAN": 1.14, "PBEsol": 1.31, "RPBE": 1.09}}, {"defect": "B as an interstitial", "searched": {"PET-MAD": {"starts": 69, "forms": 9, "paths": 42}, "r²SCAN": {"forms": 3, "paths": 3, "further_tops_looked_at": 1}}, "forms": [{"form": "A", "B": {"height_A": 0.75, "neighbours_A": {"Ir": [2.07, 2.13, 2.22, 2.23, 2.23]}, "next_atom_beyond_those_A": 2.57, "Voronoi_volume_A3": 10.5, "Bader_charge_e": 0.39}, "over_the_lowest_form_eV": {"r²SCAN": 0.0}}, {"form": "B", "B": {"height_A": 0.4, "neighbours_A": {"Ir": [2.05, 2.05, 2.06, 2.06, 2.16]}, "next_atom_beyond_those_A": 3.02, "Voronoi_volume_A3": 11.0, "Bader_charge_e": 0.45}, "over_the_lowest_form_eV": {"r²SCAN": 0.22}}, {"form": "C", "B": {"height_A": 0.91, "neighbours_A": {"Ir": [2.05, 2.07, 2.07, 2.07, 2.15, 2.16]}, "next_atom_beyond_those_A": 2.93, "Voronoi_volume_A3": 9.4, "Bader_charge_e": 0.34}, "over_the_lowest_form_eV": {"r²SCAN": 0.49}}], "lowest_form_over_the_lowest_state_of_B_here_eV": {"r²SCAN": 0.0, "PBEsol": 0.0, "RPBE": 0.0}, "main_hops": [{"hop": 1, "between_forms": ["A", "B"], "atoms_that_move_A": [["B", 1.38]], "B_at_the_top": {"height_A": 0.12, "neighbours_A": {"Ir": [2.0, 2.0, 2.16, 2.16]}, "next_atom_beyond_those_A": 2.59, "Voronoi_volume_A3": 10.9, "Bader_charge_e": 0.41}, "top_over_its_two_ends_eV": {"r²SCAN": [0.4, 0.18]}, "top_over_the_lowest_form_eV": {"r²SCAN": 0.4}}, {"hop": 2, "between_forms": ["B", "A"], "atoms_that_move_A": [["B", 2.3]], "B_at_the_top": {"height_A": 0.61, "neighbours_A": {"Ir": [1.93, 1.94, 2.15, 2.16]}, "next_atom_beyond_those_A": 2.68, "Voronoi_volume_A3": 11.3, "Bader_charge_e": 0.64}, "top_over_its_two_ends_eV": {"r²SCAN": [0.8, 1.02]}, "top_over_the_lowest_form_eV": {"r²SCAN": 1.02}}, {"hop": 3, "between_forms": ["A", "C"], "atoms_that_move_A": [["B", 2.68]], "B_at_the_top": {"height_A": 0.03, "neighbours_A": {"Ir": [1.98, 1.99, 2.03, 2.05]}, "next_atom_beyond_those_A": 2.77, "Voronoi_volume_A3": 11.5, "Bader_charge_e": 0.63}, "top_over_its_two_ends_eV": {"r²SCAN": [1.07, 0.58]}, "top_over_the_lowest_form_eV": {"r²SCAN": 1.07}}], "lowest_route_along_[001]": {"hops_in_a_repeat": 2, "repeat_A": {"[001]": 3.84, "[1-30]": 0.0}, "highest_hop": 3, "migration_barrier_eV": {"r²SCAN": 1.07, "PBEsol": 1.27, "RPBE": 1.02}}, "lowest_route_along_[1-30]": {"hops_in_a_repeat": 4, "repeat_A": {"[001]": 0.0, "[1-30]": 6.08}, "highest_hop": 2, "migration_barrier_eV": {"r²SCAN": 1.02, "PBEsol": 1.17, "RPBE": 0.95}}}], "result": {"in the perfect crystal": {"carried_in_r²SCAN_by": "B as an interstitial", "activation_energy_eV": {"r²SCAN": 2.4, "PBEsol": 2.5, "RPBE": 2.26}}, "along [001]": {"carried_in_r²SCAN_by": "B as an interstitial", "activation_energy_eV": {"r²SCAN": 1.07, "PBEsol": 1.27, "RPBE": 1.02}}, "along [1-30]": {"carried_in_r²SCAN_by": "B as an interstitial", "activation_energy_eV": {"r²SCAN": 1.02, "PBEsol": 1.17, "RPBE": 0.95}}, "segregation_energy_eV_negative_if_bound": {"r²SCAN": -1.77, "PBEsol": -1.95, "RPBE": -1.6}, "easiest_top_over_the_lowest_state_in_the_perfect_crystal_eV": {"r²SCAN": -0.75, "PBEsol": -0.78, "RPBE": -0.64}, "easiest_direction_less_the_perfect_crystal_eV": {"r²SCAN": -1.38, "PBEsol": -1.33, "RPBE": -1.31}, "agreement": "The methods agree on the sign. In r²SCAN, PBEsol and RPBE the activation energy is lower along the boundary. They span 0.07 eV, or 5% of the largest.", "with_the_segregation_energy_counted": {"about": "That difference plus the segregation energy is the change in the activation energy of the flux of B, while it's dilute and in equilibrium with the perfect crystal. A strongly bound one soon fills its sites, and then gains less.", "easiest_direction_less_the_perfect_crystal_eV": {"r²SCAN": -3.15, "PBEsol": -3.28, "RPBE": -2.9}, "agreement": "The methods agree on the sign. In r²SCAN, PBEsol and RPBE that flux has a lower activation energy along the boundary. They span 0.38 eV, or 12% of the largest."}, "log10_rates": {"about": "The common logarithm of (kT/h) exp(−E/kT), per second, with that activation energy as E. The prefactor is assumed, and entropies and correlation are left out, so it may be off by a few powers of ten.", "at_100_C": {"easiest direction": {"r²SCAN": -0.9, "PBEsol": -2.9, "RPBE": 0.1, "spread": 3.0}, "perfect crystal": {"r²SCAN": -19.5, "PBEsol": -20.9, "RPBE": -17.6, "spread": 3.3}}, "at_400_C": {"easiest direction": {"r²SCAN": 5.5, "PBEsol": 4.4, "RPBE": 6.0, "spread": 1.6}, "perfect crystal": {"r²SCAN": -4.8, "PBEsol": -5.6, "RPBE": -3.8, "spread": 1.8}}}}, "structures": {"of": "B as an interstitial, at the boundary, relaxed in r²SCAN", "cell_A": [[7.69, 6.0794, 0.0], [-7.69, 6.0794, 0.0], [0.0, 0.0, 27.5599]], "boundary_at_z_A": 13.78, "symbols": "Ir Ir Ir Ir Ir Ir Ir Ir Ir Ir Ir Ir Ir Ir Ir Ir Ir Ir Ir Ir Ir Ir Ir Ir Ir Ir Ir Ir Ir Ir Ir Ir Ir Ir Ir Ir Ir Ir Ir Ir Ir Ir Ir Ir Ir Ir Ir Ir Ir Ir Ir Ir Ir Ir Ir Ir Ir Ir Ir Ir Ir Ir Ir Ir Ir Ir Ir Ir Ir Ir Ir Ir Ir Ir Ir Ir Ir Ir Ir Ir Ir Ir Ir Ir Ir Ir Ir Ir Ir Ir Ir Ir Ir Ir Ir Ir Ir Ir Ir Ir Ir Ir Ir Ir Ir Ir Ir Ir Ir Ir Ir Ir Ir Ir Ir Ir Ir Ir Ir Ir Ir Ir Ir Ir Ir Ir Ir Ir Ir Ir Ir Ir Ir Ir Ir Ir Ir Ir Ir Ir Ir Ir Ir Ir Ir Ir Ir Ir Ir Ir Ir Ir Ir Ir Ir Ir Ir Ir Ir Ir Ir Ir Ir Ir Ir Ir Ir Ir Ir Ir Ir Ir Ir Ir Ir Ir B", "lowest_form_A": [[-0.96, 8.61, 0.59], [-2.88, 6.67, 1.09], [-0.96, 10.94, 1.81], [-0.96, 7.9, 25.75], [-2.88, 9.71, 26.47], [-0.96, 11.64, 26.97], [2.88, 2.53, 0.59], [0.96, 0.59, 1.09], [2.88, 4.87, 1.81], [2.88, 1.83, 25.75], [0.96, 3.63, 26.47], [2.88, 5.57, 26.97], [2.88, 8.61, 0.59], [0.96, 6.67, 1.09], [2.88, 10.94, 1.81], [2.88, 7.9, 25.75], [0.96, 9.71, 26.47], [2.88, 11.64, 26.97], [6.73, 8.61, 0.59], [4.81, 6.67, 1.09], [6.73, 10.94, 1.81], [6.73, 7.9, 25.75], [4.81, 9.71, 26.47], [6.73, 11.64, 26.97], [-2.88, 9.1, 2.31], [-0.96, 7.3, 2.91], [-2.88, 11.53, 3.54], [-0.96, 9.72, 4.18], [-2.88, 7.9, 4.75], [-0.96, 12.15, 5.35], [-2.89, 10.34, 5.97], [-0.96, 8.49, 6.6], [-2.88, 6.7, 7.17], [-0.96, 10.93, 7.79], [-2.89, 9.12, 8.41], [-0.97, 7.29, 9.02], [-2.88, 11.56, 9.58], [-0.95, 9.74, 10.22], [-2.89, 7.88, 10.85], [-0.97, 6.09, 11.46], [-2.87, 10.34, 11.97], [-0.97, 8.52, 12.68], [-2.9, 6.58, 13.18], [-2.87, 9.61, 14.4], [-0.96, 11.56, 14.88], [-2.88, 7.28, 15.6], [-0.96, 9.14, 16.11], [-2.89, 10.94, 16.72], [-0.96, 6.7, 17.33], [-2.88, 8.51, 17.98], [-0.97, 10.33, 18.55], [-2.89, 6.08, 19.14], [-0.96, 7.9, 19.77], [-2.89, 9.74, 20.39], [-0.96, 11.53, 20.96], [-2.89, 7.3, 21.59], [-0.96, 9.11, 22.21], [-2.88, 10.94, 22.81], [-0.96, 6.68, 23.38], [-2.88, 8.49, 24.02], [-0.96, 10.34, 24.65], [-2.88, 12.14, 25.25], [0.96, 3.02, 2.31], [2.88, 1.22, 2.91], [0.96, 5.45, 3.54], [2.88, 3.64, 4.18], [0.96, 1.82, 4.75], [2.88, 6.07, 5.35], [0.96, 4.26, 5.97], [2.88, 2.41, 6.6], [0.96, 0.62, 7.17], [2.88, 4.86, 7.79], [0.96, 3.04, 8.42], [2.88, 1.21, 9.02], [0.96, 5.48, 9.58], [2.88, 3.66, 10.2], [0.96, 1.8, 10.85], [2.88, -0.02, 11.43], [0.93, 4.26, 11.97], [2.88, 2.41, 12.71], [0.97, 0.5, 13.18], [0.94, 3.54, 14.4], [2.88, 5.48, 14.86], [0.95, 1.2, 15.6], [2.88, 3.03, 16.13], [0.96, 4.86, 16.72], [2.88, 0.62, 17.33], [0.96, 2.43, 17.98], [2.88, 4.25, 18.55], [0.96, -0.0, 19.14], [2.88, 1.82, 19.76], [0.96, 3.66, 20.39], [2.88, 5.46, 20.96], [0.96, 1.22, 21.59], [2.88, 3.03, 22.2], [0.96, 4.86, 22.81], [2.88, 0.6, 23.38], [0.96, 2.41, 24.02], [2.88, 4.26, 24.65], [0.96, 6.06, 25.25], [0.96, 9.1, 2.31], [2.88, 7.3, 2.91], [0.96, 11.53, 3.54], [2.88, 9.71, 4.18], [0.96, 7.9, 4.75], [2.88, 12.15, 5.35], [0.96, 10.34, 5.97], [2.88, 8.5, 6.59], [0.96, 6.7, 7.17], [2.88, 10.94, 7.79], [0.96, 9.12, 8.4], [2.88, 7.29, 9.0], [0.96, 11.56, 9.58], [2.88, 9.73, 10.22], [0.96, 7.89, 10.85], [2.88, 6.1, 11.47], [0.96, 10.32, 11.96], [2.88, 8.54, 12.69], [0.93, 6.63, 13.2], [0.96, 9.62, 14.37], [2.88, 11.55, 14.87], [0.96, 7.29, 15.61], [2.88, 9.13, 16.1], [0.96, 10.93, 16.7], [2.88, 6.73, 17.36], [0.96, 8.52, 17.98], [2.88, 10.33, 18.55], [0.96, 6.08, 19.15], [2.88, 7.9, 19.79], [0.96, 9.74, 20.39], [2.88, 11.54, 20.96], [0.96, 7.3, 21.59], [2.88, 9.11, 22.21], [0.96, 10.94, 22.81], [2.88, 6.68, 23.38], [0.96, 8.49, 24.03], [2.88, 10.34, 24.65], [0.96, 12.14, 25.25], [4.81, 9.1, 2.31], [6.73, 7.3, 2.91], [4.8, 11.53, 3.54], [6.73, 9.72, 4.18], [4.81, 7.9, 4.75], [6.73, 12.15, 5.35], [4.8, 10.34, 5.97], [6.73, 8.49, 6.6], [4.8, 6.7, 7.17], [6.73, 10.93, 7.79], [4.8, 9.12, 8.4], [6.73, 7.29, 9.02], [4.8, 11.56, 9.58], [6.71, 9.74, 10.22], [4.8, 7.89, 10.85], [6.73, 6.09, 11.46], [4.8, 10.32, 11.96], [6.73, 8.52, 12.68], [4.83, 6.63, 13.2], [4.8, 9.62, 14.37], [6.72, 11.56, 14.88], [4.8, 7.29, 15.61], [6.73, 9.14, 16.11], [4.8, 10.93, 16.7], [6.72, 6.7, 17.33], [4.8, 8.52, 17.98], [6.73, 10.33, 18.55], [4.8, 6.08, 19.15], [6.73, 7.9, 19.77], [4.81, 9.74, 20.39], [6.73, 11.54, 20.96], [4.81, 7.3, 21.59], [6.73, 9.11, 22.21], [4.8, 10.94, 22.81], [6.73, 6.68, 23.38], [4.81, 8.49, 24.03], [6.73, 10.34, 24.65], [4.81, 12.14, 25.25], [2.88, 4.52, 13.03]], "top_of_the_easiest_route_A": [[-0.96, 8.61, 0.59], [-2.88, 6.67, 1.09], [-0.96, 10.94, 1.81], [-0.96, 7.9, 25.75], [-2.88, 9.71, 26.47], [-0.96, 11.64, 26.97], [2.88, 2.53, 0.59], [0.96, 0.59, 1.09], [2.88, 4.87, 1.81], [2.88, 1.83, 25.75], [0.96, 3.63, 26.47], [2.88, 5.57, 26.97], [2.88, 8.61, 0.59], [0.96, 6.67, 1.09], [2.88, 10.94, 1.81], [2.88, 7.9, 25.75], [0.96, 9.71, 26.47], [2.88, 11.64, 26.97], [6.73, 8.61, 0.59], [4.81, 6.67, 1.09], [6.73, 10.94, 1.81], [6.73, 7.9, 25.75], [4.81, 9.71, 26.47], [6.73, 11.64, 26.97], [-2.88, 9.1, 2.31], [-0.96, 7.31, 2.91], [-2.89, 11.53, 3.53], [-0.96, 9.72, 4.18], [-2.88, 7.91, 4.75], [-0.96, 12.16, 5.34], [-2.89, 10.34, 5.97], [-0.96, 8.5, 6.6], [-2.89, 6.71, 7.17], [-0.96, 10.95, 7.78], [-2.89, 9.13, 8.41], [-0.96, 7.3, 9.01], [-2.89, 11.57, 9.56], [-0.96, 9.73, 10.21], [-2.89, 7.9, 10.86], [-0.97, 6.1, 11.46], [-2.89, 10.33, 11.96], [-0.96, 8.5, 12.68], [-2.89, 6.6, 13.19], [-2.88, 9.59, 14.39], [-0.96, 11.44, 15.08], [-2.88, 7.26, 15.6], [-0.96, 9.05, 16.14], [-2.91, 10.9, 16.74], [-0.96, 6.66, 17.34], [-2.89, 8.49, 17.99], [-0.96, 10.31, 18.56], [-2.88, 6.06, 19.16], [-0.96, 7.88, 19.77], [-2.89, 9.72, 20.4], [-0.96, 11.52, 20.97], [-2.89, 7.28, 21.59], [-0.96, 9.1, 22.21], [-2.88, 10.93, 22.82], [-0.96, 6.67, 23.38], [-2.88, 8.48, 24.03], [-0.96, 10.34, 24.65], [-2.88, 12.13, 25.25], [0.96, 3.02, 2.31], [2.88, 1.23, 2.91], [0.96, 5.46, 3.53], [2.88, 3.64, 4.18], [0.96, 1.83, 4.74], [2.88, 6.08, 5.35], [0.96, 4.27, 5.96], [2.88, 2.43, 6.59], [0.96, 0.63, 7.15], [2.88, 4.87, 7.78], [0.96, 3.06, 8.4], [2.88, 1.22, 9.01], [0.96, 5.49, 9.59], [2.88, 3.68, 10.22], [0.96, 1.84, 10.83], [2.88, 0.04, 11.45], [0.96, 4.26, 11.96], [2.89, 2.48, 12.67], [0.99, 0.52, 13.21], [0.96, 3.52, 14.37], [2.88, 5.46, 14.88], [0.98, 1.2, 15.63], [2.88, 3.03, 16.12], [0.96, 4.82, 16.7], [2.89, 0.6, 17.34], [0.96, 2.42, 17.99], [2.88, 4.23, 18.56], [0.96, -0.01, 19.16], [2.88, 1.8, 19.78], [0.96, 3.64, 20.41], [2.88, 5.44, 20.97], [0.96, 1.2, 21.6], [2.88, 3.02, 22.21], [0.96, 4.86, 22.82], [2.88, 0.59, 23.38], [0.96, 2.4, 24.03], [2.88, 4.26, 24.65], [0.96, 6.05, 25.25], [0.96, 9.1, 2.31], [2.88, 7.3, 2.91], [0.96, 11.53, 3.53], [2.88, 9.72, 4.18], [0.96, 7.91, 4.75], [2.88, 12.16, 5.35], [0.96, 10.34, 5.97], [2.88, 8.51, 6.59], [0.96, 6.71, 7.17], [2.88, 10.95, 7.78], [0.96, 9.13, 8.41], [2.88, 7.3, 9.01], [0.96, 11.57, 9.56], [2.88, 9.76, 10.22], [0.96, 7.9, 10.86], [2.88, 6.12, 11.45], [0.96, 10.33, 11.96], [2.88, 8.56, 12.67], [0.96, 6.6, 13.19], [0.96, 9.59, 14.39], [2.89, 11.54, 14.88], [0.95, 7.26, 15.6], [2.88, 9.11, 16.12], [0.98, 10.9, 16.74], [2.87, 6.68, 17.34], [0.96, 8.49, 17.99], [2.89, 10.31, 18.56], [0.96, 6.06, 19.16], [2.88, 7.88, 19.78], [0.96, 9.72, 20.4], [2.88, 11.52, 20.97], [0.96, 7.28, 21.59], [2.88, 9.1, 22.21], [0.96, 10.93, 22.82], [2.88, 6.67, 23.38], [0.96, 8.48, 24.03], [2.88, 10.34, 24.65], [0.96, 12.13, 25.25], [4.81, 9.1, 2.31], [6.73, 7.3, 2.9], [4.81, 11.54, 3.53], [6.73, 9.72, 4.17], [4.8, 7.91, 4.74], [6.73, 12.16, 5.35], [4.81, 10.35, 5.96], [6.73, 8.52, 6.56], [4.8, 6.71, 7.15], [6.73, 10.95, 7.79], [4.8, 9.14, 8.4], [6.73, 7.34, 8.94], [4.8, 11.57, 9.59], [6.73, 9.76, 10.23], [4.8, 7.92, 10.83], [6.72, 6.09, 11.27], [4.8, 10.34, 11.96], [6.72, 8.59, 12.68], [4.78, 6.6, 13.21], [4.8, 9.6, 14.37], [6.73, 11.54, 14.87], [4.78, 7.28, 15.63], [6.73, 9.12, 16.1], [4.81, 10.9, 16.7], [6.73, 6.73, 17.38], [4.81, 8.5, 17.99], [6.73, 10.3, 18.56], [4.8, 6.06, 19.16], [6.73, 7.89, 19.8], [4.81, 9.72, 20.41], [6.73, 11.52, 20.97], [4.8, 7.28, 21.6], [6.73, 9.1, 22.22], [4.81, 10.94, 22.82], [6.73, 6.67, 23.38], [4.81, 8.48, 24.03], [6.73, 10.34, 24.65], [4.81, 12.13, 25.25], [-0.96, -0.4, 13.17]]}, "run_times": ["search for forms and paths on the learned potential PET-MAD, 11 runs (108 to 177 atoms): 2 to 378 s each on 8 vCPUs (AMD EPYC, Intel Xeon).", "search for forms and paths on the learned potential PET-MAD (177 atoms): 1,408 s on 16 vCPUs (AMD EPYC).", "force constants on the learned potential PET-MAD, from which DFT's optimiser starts, 4 runs (176 to 177 atoms): 52 to 198 s each on 8 vCPUs (AMD EPYC, Intel Xeon).", "r²SCAN relaxations of forms, paths and saddles in the DFT code, 4 runs (176 to 177 atoms): 46 to 73 s each on one H100.", "r²SCAN single point, with a search for lower electronic states, in the DFT code, 10 runs (109 to 177 atoms): 42 to 77 s each on one H100.", "PBEsol stresses of the perfect crystal, for its lattice, in the DFT code (1 atoms): 5 s on 16 vCPUs (AMD EPYC).", "PBEsol single point, with a search for lower electronic states, in the DFT code, 4 runs (176 to 177 atoms): 28 to 33 s each on one H100.", "RPBE stresses of the perfect crystal, for its lattice, in the DFT code (1 atoms): 5 s on 16 vCPUs (AMD EPYC).", "RPBE single point, with a search for lower electronic states, in the DFT code, 4 runs (176 to 177 atoms): 29 to 34 s each on one H100.", "r²SCAN single point, with a search for lower electronic states, in the DFT code, 2 runs (108 to 176 atoms): 49 to 62 s each on one H200.", "PBEsol single point, with a search for lower electronic states, in the DFT code (176 atoms): 26 s on one H200.", "RPBE single point, with a search for lower electronic states, in the DFT code (176 atoms): 26 s on one H200.", "r²SCAN relaxations of forms, paths and saddles in the DFT code, 4 runs (108 to 109 atoms): 287 to 868 s each on 8 vCPUs (AMD EPYC, Intel Xeon).", "r²SCAN single point, with a search for lower electronic states, in the DFT code (108 atoms): 1,091 s on 16 vCPUs (Intel Xeon).", "PBEsol single point, with a search for lower electronic states, in the DFT code, 4 runs (108 to 109 atoms): 189 to 496 s each on 8 vCPUs (AMD EPYC, Intel Xeon).", "RPBE single point, with a search for lower electronic states, in the DFT code, 4 runs (108 to 109 atoms): 189 to 335 s each on 8 vCPUs (AMD EPYC, Intel Xeon)."]}